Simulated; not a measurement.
{"material": "I4/mmm SrO₂(001) on P4₂/mcm AgTaF₆(001)", "family": "junctions of semiconductors and insulators", "design": {"substrate": "AgTaF6", "film": "SrO2", "fit": 1}, "method": "One abrupt interface between two stoichiometric slabs in vacuum, at 0 K, with the film strained to the substrate. Each crystal was relaxed beforehand in r²SCAN+rVV10 in VASP. The learned potential PET-MAD ranked its faces and endings, and with D3 chose the arrangement, and but for a ferromagnet set the film's thinning and inner displacements and each slab's far face, which DFT holds as they are. r²SCAN+rVV10 in our DFT code (PAW, 480 eV, dipole correction) relaxed up to 6 Å on each side of the interface, and the same atoms of each slab alone, for up to three pairs of endings. The values are those of the pair with the highest work of separation less what its two cuts cost in the potential. Band edges are those of the unstrained bulk crystals in HSE06, plus any spin–orbit shift from r²SCAN in VASP, lined up by the atoms' potentials in each slab's middle, and followed to the interface along any field there.", "check_against_measurements": {"summary": "The valence offsets were compared with published measurements on 103 pairs, whatever face was measured, and the conduction offsets on 40, many of them derived from measured gaps. They were 0.91 and 0.93 eV off (root mean square). Half of the valence offsets were within 0.38 eV, but 19 missed by over 1 eV, and the worst by 3.9 eV. Sorted afterwards, those with a face that is said to be made neutral by a partly filled plane, or with a warning of a field, did no better than predicting no change, and those with a gap of over 6 eV were about 1.2 eV off. The work and the dipole are unchecked. About a fifth of the library was added after this comparison: most of its magnets, ordered alloys and semimetals, every crystal of over 24 atoms, and those with Pr, Nd or a noble gas.", "properties": {"valence offset": {"bar": "missed, with a mean error in a change of 0.92 eV, against a bar of 0.35 and 1.76 for predicting no change", "least_change_taken_as_resolved": "0.95 eV"}, "conduction offset": {"bar": "missed, with a mean error in a change of 0.70 eV, against a bar of 0.35 and 1.42 for predicting no change", "least_change_taken_as_resolved": "0.95 eV"}}}, "known_limit": "Our DFT code often warns that a k-mesh, which is shifted off Γ, lacks the crystal's symmetry. For 107 bulk crystals with that warning, the HSE06 gaps were within 0.1 eV of VASP's. Its effect on the slabs is untested.", "warnings": ["AgTaF₆'s bare levels, and so the dipole, are those of its partly filled plane, and may be far from a real surface's.", "Nothing tests whether the two crystals would react, or whether this interface could be grown. Other faces, endings or oxygen contents can give very different values."], "substrate": {"formula": "AgTaF6", "space_group": "P4_2/mcm", "lattice_lengths_A": [4.951, 4.951, 9.277], "face": "(001)", "cells_in_the_ending": 2, "outer_planes_before_relaxing": "Ag, F₄ at 1.0 Å, Ta₂F₄ at 2.3 Å", "hse06_gap_eV": 5.2, "spin_orbit_coupling_included": true, "bare_ionisation_energy_eV": 8.25, "bare_electron_affinity_eV": 3.05}, "film": {"formula": "SrO2", "space_group": "I4/mmm", "lattice_lengths_A": [3.532, 3.532, 6.64], "face": "(001)", "cells_in_the_ending": 1, "outer_planes_before_relaxing": "O, Sr at 0.7 Å, O at 1.5 Å", "hse06_gap_eV": 4.7, "spin_orbit_coupling_included": true, "bare_ionisation_energy_eV": 5.97, "bare_electron_affinity_eV": 1.26}, "fit": "4 cells of SrO₂(001) on 2 of AgTaF₆(001), with [110] along [100], in 49.0 Å² and 136 atoms; the film is strained by −0.9% and −0.9% in the plane and +0.8% along its normal", "values": {"valence_offset_eV": 1.88, "conduction_offset_eV": 1.39, "work_of_separation_J_per_m2": 0.6, "shortest_distance_across_A": 2.37, "interface_dipole_eV": -0.41, "alignment": "staggered (type II), with the lower conduction edge in AgTaF₆ and the higher valence edge in SrO₂"}, "standard_errors": {}, "definitions": {"valence_offset_eV": "The film's valence edge less the substrate's.", "conduction_offset_eV": "The film's conduction edge less the substrate's.", "work_of_separation_J_per_m2": "The energy to part the interface into two relaxed slabs, with the film still strained.", "shortest_distance_across_A": "The shortest distance between an atom of the substrate and one of the film.", "interface_dipole_eV": "How far joining raises the film's levels against the substrate's, from where a common vacuum level puts them."}, "search": ["the learned potential PET-MAD, with D3's dispersion, relaxed 32 placings, and has a work of separation of 0.63 J/m² for this one", "AgTaF₆(001) is made neutral by a partly filled outer plane, and ends, before relaxing and in 2 cells of its face, in Ag, F₄ at 1.0 Å, Ta₂F₄ at 2.3 Å", "SrO₂ ends, before relaxing and in one cell of its face, in O, Sr at 0.7 Å, O at 1.5 Å"], "other_endings": [], "bonding": "shortest distance across 2.37 Å (O–Ag, the film's atom first); contacts within 1.17 times their covalent radii and 0.7 Å of both atoms' shortest: O–Ag 4.1 per nm² at 2.37–2.47 Å, Sr–F 6.1 per nm² at 2.68–2.78 Å", "structure": {"cell_A": [[4.951, 0.0, 0.0], [0.0, 9.902, 0.0], [0.0, 0.0, 50.4]], "symbols": "Ag F F F F Ta F F Ta F F F F F F Ag Ag F F F F Ta F F Ta F F F F F F Ag Ag F F F F Ta F F Ta F F F F F F Ag Ag F F F F Ta F F Ta F F F F F F Ag O Sr O O Sr O O Sr O O Sr O O Sr O O Sr O O Sr O O Sr O O Sr O O Sr O O Sr O O Sr O O Sr O O Sr O O Sr O O Sr O O Sr O O Sr O O Sr O O Sr O O Sr O O Sr O O Sr O O Sr O", "substrate_atoms": 64, "positions_from_the_learned_potential_A": [[4.94, 9.87, 6.7], [3.44, 8.21, 6.66], [1.56, 6.42, 6.76], [3.38, 3.41, 6.77], [1.52, 1.6, 6.69], [2.57, 7.23, 8.1], [1.3, 8.68, 8.26], [3.93, 5.93, 8.18], [2.38, 2.61, 8.12], [1.01, 3.9, 8.19], [3.67, 1.17, 8.29], [1.63, 6.36, 9.49], [3.62, 8.28, 9.33], [1.35, 1.55, 9.36], [3.32, 3.49, 9.5], [4.92, 9.88, 10.51], [4.94, 4.94, 10.48], [1.52, 8.39, 11.47], [3.44, 6.47, 11.47], [1.52, 3.44, 11.47], [3.44, 1.52, 11.47], [2.48, 7.43, 12.81], [3.83, 8.78, 12.81], [1.12, 6.07, 12.81], [2.48, 2.48, 12.81], [3.83, 3.83, 12.81], [1.12, 1.12, 12.81], [3.44, 6.47, 14.15], [1.52, 8.39, 14.15], [3.44, 1.52, 14.15], [1.52, 3.44, 14.15], [0.0, 0.0, 15.13], [0.0, 4.95, 15.13], [3.44, 8.39, 16.11], [1.52, 6.47, 16.11], [3.44, 3.44, 16.11], [1.52, 1.52, 16.11], [2.48, 7.43, 17.45], [1.12, 8.78, 17.45], [3.83, 6.07, 17.45], [2.48, 2.48, 17.45], [1.12, 3.83, 17.45], [3.83, 1.12, 17.45], [1.53, 6.49, 18.82], [3.46, 8.33, 18.81], [1.54, 1.55, 18.83], [3.46, 3.4, 18.8], [4.83, 0.12, 19.64], [4.81, 5.1, 19.76], [1.56, 8.73, 20.72], [3.29, 6.56, 21.0], [1.56, 3.65, 20.85], [3.32, 1.48, 20.83], [2.38, 7.78, 22.14], [3.85, 8.94, 22.07], [0.92, 6.5, 22.06], [2.45, 2.54, 22.12], [3.92, 3.8, 21.97], [0.99, 1.37, 22.13], [3.14, 6.79, 23.62], [1.44, 8.76, 23.46], [3.38, 1.65, 23.52], [1.7, 3.65, 23.52], [4.83, 5.14, 23.74], [1.13, 8.94, 43.74], [3.61, 8.95, 42.94], [1.13, 8.95, 42.23], [3.6, 8.95, 40.37], [1.13, 8.95, 39.62], [3.61, 8.95, 38.88], [1.13, 8.95, 37.03], [3.61, 8.95, 36.28], [1.13, 8.95, 35.53], [3.61, 8.95, 33.69], [1.13, 8.95, 32.94], [3.61, 8.95, 32.19], [1.13, 8.95, 30.34], [3.61, 8.96, 29.56], [1.13, 8.93, 28.85], [3.61, 8.97, 27.0], [1.13, 8.96, 26.1], [3.61, 8.94, 25.51], [1.13, 3.99, 43.74], [3.61, 4.0, 42.94], [1.13, 4.0, 42.23], [3.6, 4.0, 40.37], [1.13, 4.0, 39.62], [3.61, 4.0, 38.88], [1.13, 4.0, 37.03], [3.61, 4.0, 36.28], [1.13, 4.0, 35.53], [3.61, 4.0, 33.69], [1.13, 4.0, 32.94], [3.61, 4.0, 32.19], [1.13, 4.0, 30.34], [3.61, 3.99, 29.6], [1.14, 4.01, 28.86], [3.7, 4.04, 26.97], [1.2, 3.94, 26.34], [3.62, 4.0, 25.47], [3.61, 1.52, 43.74], [1.13, 1.52, 42.94], [3.61, 1.52, 42.23], [1.13, 1.53, 40.37], [3.61, 1.53, 39.62], [1.13, 1.52, 38.88], [3.61, 1.52, 37.03], [1.13, 1.53, 36.28], [3.61, 1.52, 35.53], [1.13, 1.52, 33.69], [3.61, 1.53, 32.94], [1.13, 1.52, 32.19], [3.61, 1.52, 30.34], [1.13, 1.51, 29.56], [3.6, 1.55, 28.85], [1.15, 1.49, 27.0], [3.62, 1.51, 26.15], [1.13, 1.54, 25.51], [3.61, 6.47, 43.74], [1.13, 6.47, 42.94], [3.61, 6.47, 42.23], [1.13, 6.48, 40.37], [3.61, 6.48, 39.62], [1.13, 6.48, 38.88], [3.61, 6.48, 37.03], [1.13, 6.48, 36.28], [3.61, 6.48, 35.53], [1.13, 6.48, 33.69], [3.61, 6.48, 32.94], [1.13, 6.48, 32.19], [3.61, 6.48, 30.34], [1.12, 6.49, 29.59], [3.59, 6.46, 28.86], [1.06, 6.45, 26.97], [3.55, 6.53, 26.32], [1.1, 6.43, 25.46]], "relaxed_positions_A": [[4.94, 9.87, 6.7], [3.44, 8.21, 6.66], [1.56, 6.42, 6.76], [3.38, 3.41, 6.77], [1.52, 1.6, 6.69], [2.57, 7.23, 8.1], [1.3, 8.68, 8.26], [3.93, 5.93, 8.18], [2.38, 2.61, 8.12], [1.01, 3.9, 8.19], [3.67, 1.17, 8.29], [1.63, 6.36, 9.49], [3.62, 8.28, 9.33], [1.35, 1.55, 9.36], [3.32, 3.49, 9.5], [4.92, 9.88, 10.51], [4.94, 4.94, 10.48], [1.52, 8.39, 11.47], [3.44, 6.47, 11.47], [1.52, 3.44, 11.47], [3.44, 1.52, 11.47], [2.48, 7.43, 12.81], [3.83, 8.78, 12.81], [1.12, 6.07, 12.81], [2.48, 2.48, 12.81], [3.83, 3.83, 12.81], [1.12, 1.12, 12.81], [3.44, 6.47, 14.15], [1.52, 8.39, 14.15], [3.44, 1.52, 14.15], [1.52, 3.44, 14.15], [0.0, 0.0, 15.13], [0.0, 4.95, 15.13], [3.44, 8.39, 16.11], [1.52, 6.47, 16.11], [3.44, 3.44, 16.11], [1.52, 1.52, 16.11], [2.48, 7.43, 17.45], [1.12, 8.78, 17.45], [3.83, 6.07, 17.45], [2.48, 2.48, 17.45], [1.12, 3.83, 17.45], [3.83, 1.12, 17.45], [1.52, 6.48, 18.8], [3.46, 8.33, 18.8], [1.52, 1.54, 18.8], [3.46, 3.41, 18.78], [4.84, 0.1, 19.7], [4.83, 5.08, 19.82], [1.55, 8.68, 20.69], [3.27, 6.52, 20.98], [1.58, 3.65, 20.81], [3.31, 1.48, 20.78], [2.36, 7.74, 22.13], [3.83, 8.91, 22.01], [0.9, 6.47, 22.04], [2.46, 2.53, 22.1], [3.94, 3.77, 21.92], [0.99, 1.37, 22.06], [3.14, 6.77, 23.6], [1.43, 8.75, 23.44], [3.36, 1.62, 23.49], [1.72, 3.66, 23.47], [4.81, 5.1, 23.75], [1.13, 8.93, 43.71], [3.6, 8.93, 42.91], [1.13, 8.93, 42.2], [3.6, 8.94, 40.34], [1.12, 8.94, 39.59], [3.6, 8.94, 38.85], [1.13, 8.94, 37.0], [3.6, 8.94, 36.25], [1.13, 8.94, 35.5], [3.6, 8.94, 33.66], [1.13, 8.94, 32.91], [3.6, 8.94, 32.16], [1.13, 8.94, 30.31], [3.6, 8.95, 29.54], [1.13, 8.91, 28.82], [3.6, 8.96, 26.98], [1.12, 8.95, 26.12], [3.61, 8.93, 25.48], [1.13, 3.98, 43.71], [3.6, 3.98, 42.91], [1.13, 3.98, 42.2], [3.6, 3.99, 40.34], [1.12, 3.99, 39.59], [3.6, 3.99, 38.85], [1.13, 3.99, 37.0], [3.6, 3.99, 36.25], [1.13, 3.99, 35.5], [3.6, 3.99, 33.66], [1.13, 3.99, 32.91], [3.6, 3.99, 32.16], [1.13, 3.99, 30.31], [3.61, 3.98, 29.59], [1.14, 4.0, 28.83], [3.7, 4.02, 26.95], [1.2, 3.93, 26.36], [3.6, 3.99, 25.45], [3.6, 1.5, 43.71], [1.13, 1.51, 42.91], [3.6, 1.51, 42.2], [1.12, 1.52, 40.34], [3.6, 1.51, 39.59], [1.13, 1.51, 38.85], [3.6, 1.51, 37.0], [1.13, 1.51, 36.25], [3.6, 1.51, 35.5], [1.13, 1.51, 33.66], [3.6, 1.51, 32.91], [1.13, 1.51, 32.16], [3.6, 1.51, 30.31], [1.13, 1.49, 29.54], [3.6, 1.54, 28.82], [1.14, 1.47, 26.98], [3.62, 1.49, 26.15], [1.13, 1.53, 25.48], [3.6, 6.46, 43.71], [1.13, 6.46, 42.91], [3.6, 6.46, 42.2], [1.12, 6.47, 40.34], [3.6, 6.46, 39.59], [1.13, 6.46, 38.85], [3.6, 6.46, 37.0], [1.13, 6.46, 36.25], [3.6, 6.46, 35.5], [1.13, 6.46, 33.66], [3.6, 6.46, 32.91], [1.13, 6.46, 32.16], [3.6, 6.46, 30.31], [1.12, 6.48, 29.58], [3.59, 6.45, 28.83], [1.06, 6.44, 26.95], [3.55, 6.52, 26.33], [1.09, 6.42, 25.44]], "largest_force_eV_per_A": 0.038}, "run_times": ["structure search with the learned potential PET-MAD and D3 (136 atoms): 332 s on 16 vCPUs (AMD EPYC).", "r²SCAN+rVV10 potentials and edges of a bulk crystal in our DFT code, 2 runs (3 to 16 atoms): 7 s each on 16 vCPUs (AMD EPYC, Intel Xeon).", "HSE06 band edges of a bulk crystal in our DFT code, 2 runs (3 to 16 atoms): 8 to 9 s each on 16 vCPUs (AMD EPYC, Intel Xeon).", "r²SCAN+rVV10 relaxation of a slab in our DFT code, 3 runs (64 to 136 atoms): 39 to 816 s each on 16 vCPUs (AMD EPYC, Intel Xeon).", "r²SCAN+rVV10 single point of a slab in our DFT code, 3 runs (64 to 136 atoms): 17 to 115 s each on 16 vCPUs (AMD EPYC)."]}